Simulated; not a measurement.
{"series": "Wet etching by HF₂⁻ with NH₄⁺, with 3 further water molecules: MH₂(OH)–M′H₃", "what_changes": "the elements M and M′", "about": "These values are gathered from the members' own records, and the series may have further members that aren't given here. A pair of members is compared in the methods that have both. The methods disagree on it if two put it in opposite orders, each by more than any stated margin, and it's otherwise too close to tell if one is within that margin. Signs are counted likewise. A percentage is null where the mean size is within the margin. Agreement between methods doesn't show that they're right.", "quantities": [{"quantity": "the free-energy barrier at 25 °C, in kJ/mol, as the largest rise from the separate reactants, their complex or an intermediate", "methods_and_checks": ["Each cluster is a free molecule, whose name gives the bond that breaks after a dash, or as atoms 1 and 2 of its SMILES, and one step's rate isn't a film's etch rate. The functionals' values are def2-TZVPD single points by PySCF 2.15.1, in SMD water unless another continuum is named, on B3LYP-D4's structures, which a learned potential proposed, and with B3LYP-D4's vibrations. Any CCSD(T) is Psi4 1.11's DLPNO, with MP2's correction to the basis limit and ωB97M-V's solvation. The separate reactants are the cluster alone, and the etchant with its waters, each at 1 mol/L but for water, which is pure. Every method's barrier is along the path whose top is the lowest found by ωB97M-V, though it may start from a minimum beside that path, and every method's highest free energy is on that same path, which needn't be the lowest by the other methods. These calculations missed their check against measurements. ωB97M-V's barriers are 13 kJ/mol (17%) off on average for molecules in water, and order 49 of 53 clearly different pairs rightly, but its differences are about as far off as the measured ones are large. Against films' etch rates it's 27 kJ/mol (30%) off for Si, Ge and their compounds, and 44 (54%) too low for metals' oxides. It orders only 24 of 35 clear pairs of films rightly, and wrongly makes nitride faster than silica in dilute HF, and Ge slower than Si in H₂O₂.", "The etchant's parts start together, and the cost of bringing them together from a dilute bath is left out."], "members": [{"member": "SiH₂(OH)–SiH₃", "note": "Associative. Its zero leaves out the coming together of HF₂⁻ and NH₄⁺ from a dilute bath, whose free energy is +11 kJ/mol by ωB97M-V at 1 mol/L, from three waters round each. Its record lists a doubt.", "ωB97M-V": 72.7, "PBE0-D3(BJ)": 78.1, "r²SCAN-D4": 70.9, "LC-ωPBE-D3(BJ)": 90.4, "CCSD(T)": 80.1, "ωB97M-V in C-PCM": 79.5}, {"member": "SiH₂(OH)–GeH₃", "note": "Associative. Its zero leaves out the coming together of HF₂⁻ and NH₄⁺ from a dilute bath, whose free energy is +11 kJ/mol by ωB97M-V at 1 mol/L, from three waters round each.", "ωB97M-V": 57.3, "PBE0-D3(BJ)": 52.9, "r²SCAN-D4": 51.5, "LC-ωPBE-D3(BJ)": 70.0, "ωB97M-V in C-PCM": 65.3}, {"member": "GeH₂(OH)–SiH₃", "note": "Direct. Its zero leaves out the coming together of HF₂⁻ and NH₄⁺ from a dilute bath, whose free energy is +11 kJ/mol by ωB97M-V at 1 mol/L, from three waters round each.", "ωB97M-V": 150.4, "PBE0-D3(BJ)": 147.6, "r²SCAN-D4": 142.8, "LC-ωPBE-D3(BJ)": 162.8, "ωB97M-V in C-PCM": 153.3}, {"member": "GeH₂(OH)–GeH₃", "note": "Direct. Its zero leaves out the coming together of HF₂⁻ and NH₄⁺ from a dilute bath, whose free energy is +11 kJ/mol by ωB97M-V at 1 mol/L, from three waters round each.", "ωB97M-V": 131.3, "PBE0-D3(BJ)": 130.9, "r²SCAN-D4": 127.2, "LC-ωPBE-D3(BJ)": 148.5, "ωB97M-V in C-PCM": 134.4}], "agreement": {"margin": 4.0, "all methods": {"on_each_member's_sign": {"agree": 4, "disagree": 0}, "on_each_pair's_order": {"agree": 6, "disagree": 0}}, "PBE0-D3(BJ) against ωB97M-V": {"on_each_member's_sign": {"agree": 4, "disagree": 0}, "on_each_pair's_order": {"agree": 6, "disagree": 0}, "mean_difference": -0.55, "mean_absolute_difference_as_percent_of_the_mean_size": 3.2, "mean_absolute_difference_in_changes_between_members_as_percent_of_their_mean_size": 9.4}, "r²SCAN-D4 against ωB97M-V": {"on_each_member's_sign": {"agree": 4, "disagree": 0}, "on_each_pair's_order": {"agree": 6, "disagree": 0}, "mean_difference": -4.82, "mean_absolute_difference_as_percent_of_the_mean_size": 4.7, "mean_absolute_difference_in_changes_between_members_as_percent_of_their_mean_size": 5.7}, "LC-ωPBE-D3(BJ) against ωB97M-V": {"on_each_member's_sign": {"agree": 4, "disagree": 0}, "on_each_pair's_order": {"agree": 6, "disagree": 0}, "mean_difference": 15.0, "mean_absolute_difference_as_percent_of_the_mean_size": 14.6, "mean_absolute_difference_in_changes_between_members_as_percent_of_their_mean_size": 6.0}, "ωB97M-V in C-PCM against ωB97M-V": {"on_each_member's_sign": {"agree": 4, "disagree": 0}, "on_each_pair's_order": {"agree": 6, "disagree": 0}, "mean_difference": 5.2, "mean_absolute_difference_as_percent_of_the_mean_size": 5.1, "mean_absolute_difference_in_changes_between_members_as_percent_of_their_mean_size": 5.6}}}, {"quantity": "the path's highest free energy above the separate reactants at 25 °C, in kJ/mol", "methods_and_checks": ["Each cluster is a free molecule, whose name gives the bond that breaks after a dash, or as atoms 1 and 2 of its SMILES, and one step's rate isn't a film's etch rate. The functionals' values are def2-TZVPD single points by PySCF 2.15.1, in SMD water unless another continuum is named, on B3LYP-D4's structures, which a learned potential proposed, and with B3LYP-D4's vibrations. Any CCSD(T) is Psi4 1.11's DLPNO, with MP2's correction to the basis limit and ωB97M-V's solvation. The separate reactants are the cluster alone, and the etchant with its waters, each at 1 mol/L but for water, which is pure. Every method's barrier is along the path whose top is the lowest found by ωB97M-V, though it may start from a minimum beside that path, and every method's highest free energy is on that same path, which needn't be the lowest by the other methods. These calculations missed their check against measurements. ωB97M-V's barriers are 13 kJ/mol (17%) off on average for molecules in water, and order 49 of 53 clearly different pairs rightly, but its differences are about as far off as the measured ones are large. Against films' etch rates it's 27 kJ/mol (30%) off for Si, Ge and their compounds, and 44 (54%) too low for metals' oxides. It orders only 24 of 35 clear pairs of films rightly, and wrongly makes nitride faster than silica in dilute HF, and Ge slower than Si in H₂O₂.", "The etchant's parts start together, and the cost of bringing them together from a dilute bath is left out."], "members": [{"member": "SiH₂(OH)–SiH₃", "ωB97M-V": 72.7, "PBE0-D3(BJ)": 78.1, "r²SCAN-D4": 70.9, "LC-ωPBE-D3(BJ)": 90.4, "CCSD(T)": 80.1, "ωB97M-V in C-PCM": 79.5}, {"member": "SiH₂(OH)–GeH₃", "ωB97M-V": 57.3, "PBE0-D3(BJ)": 52.9, "r²SCAN-D4": 51.5, "LC-ωPBE-D3(BJ)": 70.0, "ωB97M-V in C-PCM": 65.3}, {"member": "GeH₂(OH)–SiH₃", "ωB97M-V": 150.4, "PBE0-D3(BJ)": 147.6, "r²SCAN-D4": 142.8, "LC-ωPBE-D3(BJ)": 162.8, "ωB97M-V in C-PCM": 153.3}, {"member": "GeH₂(OH)–GeH₃", "ωB97M-V": 131.3, "PBE0-D3(BJ)": 130.9, "r²SCAN-D4": 127.2, "LC-ωPBE-D3(BJ)": 148.5, "ωB97M-V in C-PCM": 134.4}], "agreement": {"margin": 4.0, "all methods": {"on_each_member's_sign": {"agree": 4, "disagree": 0}, "on_each_pair's_order": {"agree": 6, "disagree": 0}}, "PBE0-D3(BJ) against ωB97M-V": {"on_each_member's_sign": {"agree": 4, "disagree": 0}, "on_each_pair's_order": {"agree": 6, "disagree": 0}, "mean_difference": -0.55, "mean_absolute_difference_as_percent_of_the_mean_size": 3.2, "mean_absolute_difference_in_changes_between_members_as_percent_of_their_mean_size": 9.4}, "r²SCAN-D4 against ωB97M-V": {"on_each_member's_sign": {"agree": 4, "disagree": 0}, "on_each_pair's_order": {"agree": 6, "disagree": 0}, "mean_difference": -4.82, "mean_absolute_difference_as_percent_of_the_mean_size": 4.7, "mean_absolute_difference_in_changes_between_members_as_percent_of_their_mean_size": 5.7}, "LC-ωPBE-D3(BJ) against ωB97M-V": {"on_each_member's_sign": {"agree": 4, "disagree": 0}, "on_each_pair's_order": {"agree": 6, "disagree": 0}, "mean_difference": 15.0, "mean_absolute_difference_as_percent_of_the_mean_size": 14.6, "mean_absolute_difference_in_changes_between_members_as_percent_of_their_mean_size": 6.0}, "ωB97M-V in C-PCM against ωB97M-V": {"on_each_member's_sign": {"agree": 4, "disagree": 0}, "on_each_pair's_order": {"agree": 6, "disagree": 0}, "mean_difference": 5.2, "mean_absolute_difference_as_percent_of_the_mean_size": 5.1, "mean_absolute_difference_in_changes_between_members_as_percent_of_their_mean_size": 5.6}}}]}